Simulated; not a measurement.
{"subject": "Diffusion of Al in place of Hf, with one Hf vacancy, at charge -5, along the (100) twin boundary of HfO2 (monoclinic)", "series": ["Vacancies, alone or with a guest, diffusing along the (100) twin boundary of HfO2 (monoclinic), in which the moving element or its charge changes", "Diffusion of Al in place of Hf, with one Hf vacancy, at charge -5, along grain boundaries of HfO2 (monoclinic), in which the boundary changes"], "method": "Plane-wave PAW r²SCAN, at a cutoff of 540 eV, with no spin–orbit coupling, zero-point energy, tunnelling or entropy. The periodic cell has 288 sites and one defect, 10.6 Å from its images. Its size is fixed, as are the atoms at its second boundary, 15.1 Å away. The perfect crystal's cell has 240 sites, and meshes that are about as dense. A learned potential proposed the defect's forms and the hops between them, some of several atoms at once, within about 4.5 Å of the boundary. An optimiser of ours then relaxed on r²SCAN's forces the forms that might be lowest, and the forms and saddles of the lowest routes, aiming at 0.03 eV/Å, on 2 k-points and with a Gaussian smearing of 0.01 eV. Those runs had no spin. For some lesser hop it found only a path that stays under the route's top, and no saddle. Hops in which atoms pass from site to site in a ring round the cell were left out. Each relaxed hop was traced from end to end, in steps that move no atom by more than about 0.7 Å, so a short one may have no points but its ends and its top. No frequencies were calculated. Each energy is a single point on 2 k-points, with a search for lower electronic states, extrapolated from a smearing of 0.01 eV. In the hybrids that search is the program's lighter one. The other methods are such single points on r²SCAN's deciding structures, on 2 k-points, scaled to their own volume of HfO2: HSE06 (510 eV, lengths × 1), DD-PBE0 (510 eV, lengths × 1.001) and PBEsol (510 eV, lengths × 0.9974). Lengths, charges and moments are r²SCAN's. DD-PBE0 is a dielectric-dependent hybrid, whose share of exact exchange, 0.22, is one over r²SCAN's electronic permittivity of the host. The cell's charge is fixed, on a uniform background, with no correction for its images. Levels are means over the k-points, counted from the perfect crystal's valence edge. One with little share near the defect is the host's. The cell's charge bends the bands, and so shifts them by tenths of an eV or more. A route is a chain of hops that carries Al on without end, at least partly along the named direction, and its migration barrier is its highest point over that defect's lowest form. A guest and its vacancy or extra atom travel together, within about half the cell's width, so routes on which they part are left out. The perfect crystal's search was also given the hops of a route that a separate search of ours had found. Of the host's atoms only Hf was sent from site to site, so forms and routes with antisites weren't sought, though any that turned up count. They could raise or lower the barrier. Each migration barrier counts from the lowest state in its own cell, so where the boundary binds the mover it can have a higher one than the crystal and still carry more.", "known_errors": "In random cases with a gap, a second search, twice as hard and on another potential, changed the easiest direction's value by 0.14 eV on average (10% of the mean value), and by over 0.1 eV in 2 of 12, and the other direction's by 0.05 eV on average (3% of the mean value), and by over 0.1 eV in 1 of 10. In tests, mostly of metals' grain boundaries, a new search in a cell of about twice the area changed the easiest direction's value by 0.15 eV on average (8% of the mean value), and by over 0.1 eV in 7 of 12, and the other direction's by 0.13 eV on average (6% of the mean value), and by over 0.1 eV in 3 of 11. One ordered boundary or interface at 0 K isn't a real one, which is more disordered and has many routes.", "lab_check": "This sort missed its lab check, of migration barriers in oxides. The mean error of r²SCAN was 2.69 eV for 6 measured activation energies, none in HfO₂ (75% of their size, with all of ours too low). Differences between movers in one oxide were off by 2.33 eV, or 166% of their measured size. A measured one can include the cost of forming the defect, which a migration barrier doesn't.", "clean_boundary": {"method": "r²SCAN", "crystal": "monoclinic", "disorientation_deg": 180.0, "energy_J_m2": 0.073, "excess_volume_A": 0.02, "work_of_separation_J_m2": 3.77, "roomiest_hole_radius_A": 2.03, "roomiest_hole_radius_in_the_bulk_A": 2.03, "repeat_in_coincidence_cells": 1, "found_by": "A search of 1,603 trials on interatomic potentials, ranked by the learned PET-MAD, varied the grains' slide, the boundary's number of atoms and its repeat, at the crystal's composition. r²SCAN relaxed the lowest candidates, and this is the lowest of those that ended soundly, or the simplest that ties with it."}, "gap_of_the_perfect_crystal_eV": {"r²SCAN": 4.59, "HSE06": 5.68, "DD-PBE0": 6.15, "PBEsol": 4.0}, "in_the_perfect_crystal": [{"defect": "Al in place of Hf, with one Hf vacancy", "searched": {"PET-MAD": {"starts": 73, "forms": 76, "paths": 126}, "r²SCAN": {"forms": 33, "paths": 18, "further_tops_looked_at": 3}}, "forms": [{"form": "A", "Al": {"neighbours_A": {"O": [1.81, 1.86, 1.86, 1.88, 1.94]}, "next_atom_beyond_those_A": 2.97, "Voronoi_volume_A3": 8.4, "from_the_nearest_Hf_site_A": 1.86, "Bader_charge_e": 2.59}, "emptiest_Hf_site_before_it_was_emptied": {"neighbours_A": {"O": [2.04, 2.05, 2.14, 2.14, 2.16, 2.24, 2.25]}, "next_atom_beyond_those_A": 3.31, "Voronoi_volume_A3": 9.2}, "nearest_atom_to_that_site_now_A": 2.14, "Al_to_that_A": 2.73, "levels": {"r²SCAN": {"highest_filled": {"eV": 0.14, "share_near_the_defect": 0.41}, "lowest_empty": {"eV": 4.65, "share_near_the_defect": 0.02}}, "HSE06": {"highest_filled": {"eV": 0.14, "share_near_the_defect": 0.39}, "lowest_empty": {"eV": 5.75, "share_near_the_defect": 0.02}}}, "over_the_lowest_form_eV": {"r²SCAN": 0.0}}, {"form": "B", "Al": {"neighbours_A": {"O": [1.68, 1.69, 1.8, 1.89]}, "next_atom_beyond_those_A": 2.89, "Voronoi_volume_A3": 9.5, "from_the_nearest_Hf_site_A": 1.84, "Bader_charge_e": 2.58}, "emptiest_Hf_site_before_it_was_emptied": {"neighbours_A": {"O": [2.04, 2.05, 2.14, 2.14, 2.16, 2.24, 2.25]}, "next_atom_beyond_those_A": 3.31, "Voronoi_volume_A3": 9.2}, "nearest_atom_to_that_site_now_A": 1.88, "Al_to_that_A": 1.88, "levels": {"r²SCAN": {"highest_filled": {"eV": 0.29, "share_near_the_defect": 0.62}, "lowest_empty": {"eV": 4.64, "share_near_the_defect": 0.01}}}, "over_the_lowest_form_eV": {"r²SCAN": 0.08}}, {"form": "C", "Al": {"neighbours_A": {"O": [1.77, 1.84, 1.94, 2.0, 2.1, 2.24]}, "next_atom_beyond_those_A": 2.99, "Voronoi_volume_A3": 7.9, "from_the_nearest_Hf_site_A": 0.34, "Bader_charge_e": 2.59}, "emptiest_Hf_site_before_it_was_emptied": {"neighbours_A": {"O": [2.04, 2.05, 2.14, 2.14, 2.16, 2.24, 2.25]}, "next_atom_beyond_those_A": 3.31, "Voronoi_volume_A3": 9.2}, "nearest_atom_to_that_site_now_A": 2.14, "Al_to_that_A": 3.99, "levels": {"r²SCAN": {"highest_filled": {"eV": 0.86, "share_near_the_defect": 0.89}, "lowest_empty": {"eV": 4.63, "share_near_the_defect": 0.01}}}, "over_the_lowest_form_eV": {"r²SCAN": 0.23}}, {"form": "D", "Al": {"neighbours_A": {"O": [1.76, 1.87, 1.89, 1.91, 2.25]}, "next_atom_beyond_those_A": 2.72, "Voronoi_volume_A3": 8.5, "from_the_nearest_Hf_site_A": 0.53, "Bader_charge_e": 2.59}, "emptiest_Hf_site_before_it_was_emptied": {"neighbours_A": {"O": [2.04, 2.05, 2.14, 2.14, 2.16, 2.24, 2.25]}, "next_atom_beyond_those_A": 3.31, "Voronoi_volume_A3": 9.2}, "nearest_atom_to_that_site_now_A": 2.11, "Al_to_that_A": 2.99, "levels": {"r²SCAN": {"highest_filled": {"eV": 0.42, "share_near_the_defect": 0.77}, "lowest_empty": {"eV": 4.64, "share_near_the_defect": 0.01}}}, "over_the_lowest_form_eV": {"r²SCAN": 0.57}}, {"form": "E", "Al": {"neighbours_A": {"O": [1.76, 1.91, 1.93, 1.94, 1.97]}, "next_atom_beyond_those_A": 3.01, "Voronoi_volume_A3": 8.8, "from_the_nearest_Hf_site_A": 1.28, "Bader_charge_e": 2.59}, "emptiest_Hf_site_before_it_was_emptied": {"neighbours_A": {"O": [2.04, 2.05, 2.14, 2.14, 2.16, 2.24, 2.25]}, "next_atom_beyond_those_A": 3.31, "Voronoi_volume_A3": 9.2}, "nearest_atom_to_that_site_now_A": 2.16, "Al_to_that_A": 2.51, "levels": {"r²SCAN": {"highest_filled": {"eV": 0.49, "share_near_the_defect": 0.74}, "lowest_empty": {"eV": 4.63, "share_near_the_defect": 0.01}}}, "over_the_lowest_form_eV": {"r²SCAN": 0.57}}, {"form": "F", "Al": {"neighbours_A": {"O": [1.79, 1.89, 1.89, 2.04, 2.13]}, "next_atom_beyond_those_A": 2.54, "Voronoi_volume_A3": 8.6, "from_the_nearest_Hf_site_A": 0.29, "Bader_charge_e": 2.59}, "emptiest_Hf_site_before_it_was_emptied": {"neighbours_A": {"O": [2.04, 2.05, 2.14, 2.14, 2.16, 2.24, 2.25]}, "next_atom_beyond_those_A": 3.31, "Voronoi_volume_A3": 9.2}, "nearest_atom_to_that_site_now_A": 2.12, "Al_to_that_A": 3.38, "levels": {"r²SCAN": {"highest_filled": {"eV": 0.55, "share_near_the_defect": 0.87}, "lowest_empty": {"eV": 4.64, "share_near_the_defect": 0.01}}}, "over_the_lowest_form_eV": {"r²SCAN": 0.88}}], "main_hops": [{"hop": 1, "between_forms": ["E", "D"], "atoms_that_move_A": [["Al", 2.12]], "Al_at_the_top": {"neighbours_A": {"O": [1.67, 1.73, 1.74]}, "next_atom_beyond_those_A": 2.75, "Voronoi_volume_A3": 10.8, "Bader_charge_e": 2.55}, "levels": {"r²SCAN": {"highest_filled": {"eV": 0.27, "share_near_the_defect": 0.37}, "lowest_empty": {"eV": 4.64, "share_near_the_defect": 0.01}}}, "top_over_its_two_ends_eV": {"r²SCAN": [0.8, 0.8]}, "top_over_the_lowest_form_eV": {"r²SCAN": 1.37}}, {"hop": 2, "between_forms": ["F", "C"], "atoms_that_move_A": [["Hf", 2.62]], "Hf_at_the_top": {"neighbours_A": {"O": [1.88, 1.93, 2.02]}, "next_atom_beyond_those_A": 2.37, "Voronoi_volume_A3": 11.6, "Bader_charge_e": 2.67}, "levels": {"r²SCAN": {"highest_filled": {"eV": 0.69, "share_near_the_defect": 0.83}, "lowest_empty": {"eV": 4.64, "share_near_the_defect": 0.02}}, "HSE06": {"highest_filled": {"eV": 0.71, "share_near_the_defect": 0.83}, "lowest_empty": {"eV": 5.74, "share_near_the_defect": 0.02}}}, "top_over_its_two_ends_eV": {"r²SCAN": [1.25, 1.9]}, "top_over_the_lowest_form_eV": {"r²SCAN": 2.13}}], "lowest_route_in_any_direction": {"hops_in_a_repeat": 12, "repeat_A": 5.29, "highest_hop": 2, "migration_barrier_eV": {"r²SCAN": 2.13, "HSE06": 2.24, "DD-PBE0": 2.21, "PBEsol": 2.1}}}], "at_the_boundary": [{"defect": "Al in place of Hf, with one Hf vacancy", "searched": {"PET-MAD": {"starts": 80, "forms": 104, "paths": 120}, "r²SCAN": {"forms": 44, "paths": 36, "further_tops_looked_at": 15}}, "forms": [{"form": "A", "Al": {"height_A": 2.2, "neighbours_A": {"O": [1.68, 1.69, 1.8, 1.88]}, "next_atom_beyond_those_A": 2.9, "Voronoi_volume_A3": 9.5, "from_the_nearest_Hf_site_A": 1.84, "Bader_charge_e": 2.58}, "emptiest_Hf_site_before_it_was_emptied": {"height_A": 1.13, "neighbours_A": {"O": [2.05, 2.06, 2.12, 2.18, 2.19, 2.19, 2.23]}, "next_atom_beyond_those_A": 3.3, "Voronoi_volume_A3": 9.3}, "nearest_atom_to_that_site_now_A": 1.88, "Al_to_that_A": 1.88, "levels": {"r²SCAN": {"highest_filled": {"eV": 0.79, "share_near_the_defect": 0.59}, "lowest_empty": {"eV": 4.36, "share_near_the_defect": 0.0}}, "HSE06": {"highest_filled": {"eV": 0.86, "share_near_the_defect": 0.56}, "lowest_empty": {"eV": 5.44, "share_near_the_defect": 0.0}}}, "over_the_lowest_form_eV": {"r²SCAN": 0.0}}, {"form": "B", "Al": {"height_A": 1.38, "neighbours_A": {"O": [1.75, 1.82, 1.84, 1.91]}, "next_atom_beyond_those_A": 2.2, "Voronoi_volume_A3": 8.0, "from_the_nearest_Hf_site_A": 0.44, "Bader_charge_e": 2.59}, "emptiest_Hf_site_before_it_was_emptied": {"height_A": 3.92, "neighbours_A": {"O": [2.04, 2.05, 2.14, 2.14, 2.16, 2.24, 2.25]}, "next_atom_beyond_those_A": 3.3, "Voronoi_volume_A3": 9.2}, "nearest_atom_to_that_site_now_A": 2.14, "Al_to_that_A": 3.94, "levels": {"r²SCAN": {"highest_filled": {"eV": 1.04, "share_near_the_defect": 0.72}, "lowest_empty": {"eV": 4.37, "share_near_the_defect": 0.0}}}, "over_the_lowest_form_eV": {"r²SCAN": 0.1}}, {"form": "C", "Al": {"height_A": 1.38, "neighbours_A": {"O": [1.77, 1.9, 1.91, 1.92, 2.06]}, "next_atom_beyond_those_A": 2.77, "Voronoi_volume_A3": 8.4, "from_the_nearest_Hf_site_A": 0.53, "Bader_charge_e": 2.59}, "emptiest_Hf_site_before_it_was_emptied": {"height_A": 1.13, "neighbours_A": {"O": [2.05, 2.06, 2.12, 2.18, 2.19, 2.19, 2.23]}, "next_atom_beyond_those_A": 3.3, "Voronoi_volume_A3": 9.3}, "nearest_atom_to_that_site_now_A": 2.12, "Al_to_that_A": 3.01, "levels": {"r²SCAN": {"highest_filled": {"eV": 0.88, "share_near_the_defect": 0.73}, "lowest_empty": {"eV": 4.44, "share_near_the_defect": 0.0}}}, "over_the_lowest_form_eV": {"r²SCAN": 0.55}}, {"form": "D", "Al": {"height_A": 1.49, "neighbours_A": {"O": [1.77, 1.89, 1.92, 1.97, 1.97]}, "next_atom_beyond_those_A": 2.98, "Voronoi_volume_A3": 8.8, "from_the_nearest_Hf_site_A": 1.28, "Bader_charge_e": 2.59}, "emptiest_Hf_site_before_it_was_emptied": {"height_A": 1.13, "neighbours_A": {"O": [2.05, 2.06, 2.12, 2.18, 2.19, 2.19, 2.23]}, "next_atom_beyond_those_A": 3.3, "Voronoi_volume_A3": 9.3}, "nearest_atom_to_that_site_now_A": 2.14, "Al_to_that_A": 2.49, "levels": {"r²SCAN": {"highest_filled": {"eV": 0.93, "share_near_the_defect": 0.74}, "lowest_empty": {"eV": 4.44, "share_near_the_defect": 0.0}}}, "over_the_lowest_form_eV": {"r²SCAN": 0.93}}, {"form": "E", "Al": {"height_A": 1.2, "neighbours_A": {"O": [1.91, 1.91, 1.92, 1.93, 1.97, 2.09]}, "next_atom_beyond_those_A": 3.01, "Voronoi_volume_A3": 7.6, "from_the_nearest_Hf_site_A": 0.31, "Bader_charge_e": 2.6}, "emptiest_Hf_site_before_it_was_emptied": {"height_A": 1.13, "neighbours_A": {"O": [2.05, 2.06, 2.12, 2.18, 2.19, 2.19, 2.23]}, "next_atom_beyond_those_A": 3.3, "Voronoi_volume_A3": 9.3}, "nearest_atom_to_that_site_now_A": 2.17, "Al_to_that_A": 3.4, "host_atoms_well_off_their_sites": 1, "levels": {"r²SCAN": {"highest_filled": {"eV": 0.73, "share_near_the_defect": 0.57}, "lowest_empty": {"eV": 4.47, "share_near_the_defect": 0.0}}}, "over_the_lowest_form_eV": {"r²SCAN": 1.13}}, {"form": "F", "Al": {"height_A": 3.56, "neighbours_A": {"O": [1.74, 1.83, 1.89, 2.02, 2.17]}, "next_atom_beyond_those_A": 2.71, "Voronoi_volume_A3": 8.5, "from_the_nearest_Hf_site_A": 0.49, "Bader_charge_e": 2.59}, "emptiest_Hf_site_before_it_was_emptied": {"height_A": 1.13, "neighbours_A": {"O": [2.05, 2.06, 2.12, 2.18, 2.19, 2.19, 2.23]}, "next_atom_beyond_those_A": 3.3, "Voronoi_volume_A3": 9.3}, "nearest_atom_to_that_site_now_A": 2.07, "Al_to_that_A": 5.39, "host_atoms_well_off_their_sites": 1, "levels": {"r²SCAN": {"highest_filled": {"eV": 1.07, "share_near_the_defect": 0.78}, "lowest_empty": {"eV": 4.46, "share_near_the_defect": 0.0}}}, "over_the_lowest_form_eV": {"r²SCAN": 1.83}}, {"form": "G", "Al": {"height_A": 2.24, "neighbours_A": {"O": [1.67, 1.74, 1.74, 1.88]}, "next_atom_beyond_those_A": 2.85, "Voronoi_volume_A3": 9.2, "from_the_nearest_Hf_site_A": 1.76, "Bader_charge_e": 2.57}, "emptiest_Hf_site_before_it_was_emptied": {"height_A": 1.13, "neighbours_A": {"O": [2.05, 2.06, 2.12, 2.18, 2.19, 2.19, 2.23]}, "next_atom_beyond_those_A": 3.3, "Voronoi_volume_A3": 9.3}, "nearest_atom_to_that_site_now_A": 2.07, "Al_to_that_A": 5.22, "host_atoms_well_off_their_sites": 1, "levels": {"r²SCAN": {"highest_filled": {"eV": 0.82, "share_near_the_defect": 0.66}, "lowest_empty": {"eV": 4.39, "share_near_the_defect": 0.0}}}, "over_the_lowest_form_eV": {"r²SCAN": 2.0}}, {"form": "H", "Al": {"height_A": 1.87, "neighbours_A": {"O": [1.68, 1.75, 1.79, 1.88]}, "next_atom_beyond_those_A": 2.9, "Voronoi_volume_A3": 9.2, "from_the_nearest_Hf_site_A": 1.3, "Bader_charge_e": 2.58}, "emptiest_Hf_site_before_it_was_emptied": {"height_A": 3.92, "neighbours_A": {"O": [2.04, 2.05, 2.14, 2.14, 2.16, 2.24, 2.25]}, "next_atom_beyond_those_A": 3.3, "Voronoi_volume_A3": 9.2}, "nearest_atom_to_that_site_now_A": 2.03, "Al_to_that_A": 4.53, "host_atoms_well_off_their_sites": 1, "levels": {"r²SCAN": {"highest_filled": {"eV": 0.77, "share_near_the_defect": 0.62}, "lowest_empty": {"eV": 4.32, "share_near_the_defect": 0.0}}}, "over_the_lowest_form_eV": {"r²SCAN": 2.02}}], "main_hops": [{"hop": 1, "between_forms": ["C", "D"], "atoms_that_move_A": [["Al", 2.13]], "Al_at_the_top": {"height_A": 1.36, "neighbours_A": {"O": [1.68, 1.74, 1.75]}, "next_atom_beyond_those_A": 2.71, "Voronoi_volume_A3": 10.9, "Bader_charge_e": 2.55}, "levels": {"r²SCAN": {"highest_filled": {"eV": 0.76, "share_near_the_defect": 0.25}, "lowest_empty": {"eV": 4.45, "share_near_the_defect": 0.0}}}, "top_over_its_two_ends_eV": {"r²SCAN": [1.0, 0.61]}, "top_over_the_lowest_form_eV": {"r²SCAN": 1.55}}, {"hop": 2, "between_forms": ["B", "one that isn't listed"], "atoms_that_move_A": [["Hf", 1.54]], "Hf_at_the_top": {"height_A": 1.54, "neighbours_A": {"O": [1.97, 1.97, 2.08, 2.14, 2.32]}, "next_atom_beyond_those_A": 2.73, "Voronoi_volume_A3": 10.4, "Bader_charge_e": 2.71}, "levels": {"r²SCAN": {"highest_filled": {"eV": 1.07, "share_near_the_defect": 0.78}, "lowest_empty": {"eV": 4.43, "share_near_the_defect": 0.0}}}, "top_over_the_lowest_form_eV": {"r²SCAN": 1.7}}, {"hop": 3, "between_forms": ["B", "one that isn't listed"], "atoms_that_move_A": [["Hf", 2.58]], "Hf_at_the_top": {"height_A": 2.64, "neighbours_A": {"O": [1.89, 1.93, 2.01]}, "next_atom_beyond_those_A": 2.38, "Voronoi_volume_A3": 11.5, "Bader_charge_e": 2.68}, "levels": {"r²SCAN": {"highest_filled": {"eV": 0.98, "share_near_the_defect": 0.83}, "lowest_empty": {"eV": 4.46, "share_near_the_defect": 0.0}}, "HSE06": {"highest_filled": {"eV": 1.05, "share_near_the_defect": 0.83}, "lowest_empty": {"eV": 5.53, "share_near_the_defect": 0.0}}}, "top_over_the_lowest_form_eV": {"r²SCAN": 1.7}}, {"hop": 4, "between_forms": ["E", "C"], "atoms_that_move_A": [["Hf", 1.56]], "Hf_at_the_top": {"height_A": 3.21, "neighbours_A": {"O": [1.97, 1.98, 2.05, 2.11]}, "next_atom_beyond_those_A": 2.53, "Voronoi_volume_A3": 10.9, "Bader_charge_e": 2.68}, "levels": {"r²SCAN": {"highest_filled": {"eV": 0.87, "share_near_the_defect": 0.62}, "lowest_empty": {"eV": 4.48, "share_near_the_defect": 0.0}}, "HSE06": {"highest_filled": {"eV": 0.93, "share_near_the_defect": 0.54}, "lowest_empty": {"eV": 5.56, "share_near_the_defect": 0.0}}}, "top_over_its_two_ends_eV": {"r²SCAN": [0.63, 1.21]}, "top_over_the_lowest_form_eV": {"r²SCAN": 1.75}}, {"hop": 5, "between_forms": ["G", "F"], "atoms_that_move_A": [["Al", 1.38]], "Al_at_the_top": {"height_A": 2.76, "neighbours_A": {"O": [1.65, 1.71, 1.72]}, "next_atom_beyond_those_A": 2.55, "Voronoi_volume_A3": 10.2, "Bader_charge_e": 2.56}, "levels": {"r²SCAN": {"highest_filled": {"eV": 0.78, "share_near_the_defect": 0.16}, "lowest_empty": {"eV": 4.44, "share_near_the_defect": 0.0}}}, "top_over_its_two_ends_eV": {"r²SCAN": [0.32, 0.49]}, "top_over_the_lowest_form_eV": {"r²SCAN": 2.32}}, {"hop": 6, "between_forms": ["H", "A"], "atoms_that_move_A": [["Hf", 2.33]], "Hf_at_the_top": {"height_A": 3.48, "neighbours_A": {"O": [1.94, 1.94, 1.97]}, "next_atom_beyond_those_A": 2.33, "Voronoi_volume_A3": 11.3, "Bader_charge_e": 2.64}, "levels": {"r²SCAN": {"highest_filled": {"eV": 0.76, "share_near_the_defect": 0.68}, "lowest_empty": {"eV": 4.33, "share_near_the_defect": 0.0}}, "HSE06": {"highest_filled": {"eV": 0.83, "share_near_the_defect": 0.68}, "lowest_empty": {"eV": 5.4, "share_near_the_defect": 0.0}}}, "top_over_its_two_ends_eV": {"r²SCAN": [1.23, 3.25]}, "top_over_the_lowest_form_eV": {"r²SCAN": 3.25}}], "lowest_route_along_[010]": {"hops_in_a_repeat": 22, "repeat_A": {"[010]": 5.18, "[001]": 0.0}, "highest_hop": 6, "migration_barrier_eV": {"r²SCAN": 3.25, "HSE06": 3.33, "DD-PBE0": 3.31, "PBEsol": 3.04}}, "lowest_route_along_[001]": {"hops_in_a_repeat": 12, "repeat_A": {"[010]": 0.0, "[001]": 5.29}, "highest_hop": 4, "migration_barrier_eV": {"r²SCAN": 1.75, "HSE06": 1.8, "DD-PBE0": 1.79, "PBEsol": 1.61}}}], "result": {"in the perfect crystal": {"migration_barrier_eV": {"r²SCAN": 2.13, "HSE06": 2.24, "DD-PBE0": 2.21, "PBEsol": 2.1}}, "along [010]": {"migration_barrier_eV": {"r²SCAN": 3.25, "HSE06": 3.33, "DD-PBE0": 3.31, "PBEsol": 3.04}}, "along [001]": {"migration_barrier_eV": {"r²SCAN": 1.75, "HSE06": 1.8, "DD-PBE0": 1.79, "PBEsol": 1.61}}, "easiest_direction_less_the_perfect_crystal_eV": {"r²SCAN": -0.38, "HSE06": -0.44, "DD-PBE0": -0.43, "PBEsol": -0.5}, "agreement": "The methods agree on the sign. In r²SCAN, HSE06, DD-PBE0 and PBEsol the migration barrier is lower along the boundary. They span 0.12 eV, or 24% of the largest. A charged cell gives no segregation energy, so this doesn't say whether the boundary carries more or less than the crystal. A barrier can be higher only because the defect is bound.", "log10_rates": {"about": "The common logarithm of (kT/h) exp(−E/kT), per second, with that migration barrier as E. The prefactor is assumed, and entropies and correlation are left out, so it may be off by a few powers of ten. It's for a defect that is already there.", "at_400_C": {"easiest direction": {"r²SCAN": 0.0, "HSE06": -0.3, "DD-PBE0": -0.3, "PBEsol": 1.1, "spread": 1.4}, "perfect crystal": {"r²SCAN": -2.8, "HSE06": -3.6, "DD-PBE0": -3.4, "PBEsol": -2.6, "spread": 1.0}}, "at_1000_C": {"easiest direction": {"r²SCAN": 6.5, "HSE06": 6.3, "DD-PBE0": 6.3, "PBEsol": 7.1, "spread": 0.8}, "perfect crystal": {"r²SCAN": 5.0, "HSE06": 4.6, "DD-PBE0": 4.7, "PBEsol": 5.1, "spread": 0.5}}}}, "structures": {"of": "Al in place of Hf, with one Hf vacancy, at the boundary, relaxed in r²SCAN", "cell_A": [[10.3634, 5.2949, 0.0], [0.0, 10.5898, 0.0], [0.0, 0.0, 30.2967]], "boundary_at_z_A": 15.15, "symbols": "O O O O O O O O O O O O O O O O Hf Hf Hf Hf Hf Hf Hf Hf Hf Hf Hf Hf Hf Hf Hf Hf O O O O O O O O O O O O O O O O O O O O O O O O O O O O O O O O O O O O O O O O O O O O O O O O O O O O O O O O O O O O O O O O O O O O O O O O O O O O O O O O O O O O O O O O O O O O O O O O O O O O O O O O O O O O O O O O O O O O O O O O O O O O O O O O O O O O O O O O O O O O O O O O O O O O O O O O O O O O O O O O O O O O O O O O O O O O O O O O Hf Hf Hf Hf Hf Hf Hf Hf Hf Hf Hf Hf Hf Hf Hf Hf Hf Hf Hf Hf Hf Hf Hf Hf Hf Hf Hf Hf Hf Hf Hf Hf Hf Hf Hf Hf Hf Hf Hf Hf Hf Hf Hf Hf Hf Hf Hf Hf Hf Hf Hf Hf Hf Hf Hf Hf Hf Hf Hf Hf Hf Hf Hf Hf Hf Hf Hf Hf Hf Hf Hf Hf Hf Hf Hf Hf Hf Hf Al", "lowest_form_A": [[1.28, 3.95, 0.27], [1.31, 1.3, 0.27], [3.9, 1.3, 30.03], [3.87, 3.95, 30.03], [1.28, 9.24, 0.27], [1.31, 6.6, 0.27], [3.9, 6.6, 30.03], [3.87, 9.24, 30.03], [6.46, 9.24, 0.27], [6.49, 6.6, 0.27], [9.08, 6.6, 30.03], [9.05, 9.24, 30.03], [6.46, 14.54, 0.27], [6.49, 11.89, 0.27], [9.08, 11.89, 30.03], [9.05, 14.54, 30.03], [4.97, 0.0, 1.13], [2.8, 2.65, 1.13], [2.38, 0.0, 29.16], [0.21, 2.65, 29.16], [4.97, 5.3, 1.13], [2.8, 7.95, 1.13], [2.38, 5.3, 29.16], [0.21, 7.95, 29.16], [10.15, 5.3, 1.13], [7.99, 7.95, 1.13], [7.56, 5.3, 29.16], [5.4, 7.95, 29.16], [10.15, 10.6, 1.13], [7.99, 13.24, 1.13], [7.56, 10.6, 29.16], [5.4, 13.24, 29.16], [4.31, 1.73, 2.17], [3.46, 4.38, 2.16], [1.72, 2.61, 2.84], [0.88, 5.26, 2.84], [3.86, 0.34, 4.76], [3.92, 3.0, 4.75], [1.35, 0.49, 5.27], [1.24, 3.15, 5.26], [4.33, 0.89, 7.2], [3.45, 3.53, 7.2], [0.86, 4.4, 7.87], [1.66, 1.8, 7.82], [3.92, 4.77, 9.8], [3.96, 2.15, 9.81], [1.46, 5.0, 10.22], [1.36, 2.16, 10.25], [3.42, 2.72, 12.24], [4.39, 0.09, 12.22], [0.78, 3.16, 13.1], [1.88, 0.75, 13.03], [3.9, 1.31, 14.91], [3.89, 3.97, 14.88], [1.38, 3.87, 15.59], [1.3, 1.3, 15.44], [4.28, 0.91, 17.36], [3.53, 3.56, 17.38], [1.74, 0.03, 18.05], [0.84, 2.68, 18.05], [3.95, 4.93, 19.97], [3.84, 2.28, 19.96], [1.27, 4.78, 20.5], [1.33, 2.13, 20.48], [4.31, 1.76, 22.39], [3.48, 4.4, 22.39], [0.86, 3.52, 23.08], [1.74, 0.87, 23.08], [3.93, 0.48, 24.99], [3.84, 3.13, 24.99], [1.26, 0.34, 25.51], [1.33, 2.98, 25.51], [3.46, 5.25, 27.42], [4.31, 2.61, 27.42], [0.88, 4.36, 28.1], [1.71, 1.72, 28.1], [4.31, 7.02, 2.17], [3.46, 9.67, 2.16], [1.72, 7.91, 2.85], [0.88, 10.55, 2.84], [3.86, 5.64, 4.77], [3.91, 8.28, 4.77], [1.35, 5.79, 5.27], [1.24, 8.44, 5.28], [4.31, 6.18, 7.21], [3.44, 8.83, 7.2], [0.88, 9.74, 7.91], [1.69, 7.08, 7.9], [3.82, 10.11, 9.8], [3.92, 7.46, 9.8], [1.32, 10.18, 10.37], [1.24, 7.58, 10.36], [3.4, 8.05, 12.22], [4.39, 5.35, 12.23], [0.78, 8.81, 13.0], [1.86, 6.15, 12.99], [3.95, 6.62, 14.84], [3.85, 9.26, 14.9], [1.24, 9.32, 15.43], [1.46, 6.78, 15.64], [4.27, 6.22, 17.34], [3.47, 8.86, 17.36], [1.76, 5.33, 18.07], [0.82, 8.0, 18.1], [3.95, 10.22, 19.96], [3.84, 7.58, 19.95], [1.27, 10.08, 20.49], [1.33, 7.43, 20.51], [4.31, 7.05, 22.38], [3.48, 9.7, 22.38], [0.86, 8.82, 23.08], [1.74, 6.17, 23.09], [3.93, 5.78, 24.99], [3.85, 8.43, 24.99], [1.26, 5.63, 25.51], [1.33, 8.28, 25.51], [3.46, 10.55, 27.42], [4.31, 7.9, 27.42], [0.88, 9.66, 28.1], [1.71, 7.01, 28.1], [9.5, 7.02, 2.16], [8.64, 9.67, 2.16], [6.89, 7.9, 2.84], [6.06, 10.55, 2.85], [9.04, 5.64, 4.75], [9.09, 8.29, 4.75], [6.52, 5.79, 5.28], [6.42, 8.44, 5.27], [9.51, 6.2, 7.18], [8.6, 8.85, 7.16], [6.05, 9.71, 7.92], [6.85, 7.08, 7.88], [8.88, 10.3, 9.58], [8.99, 7.39, 9.7], [6.48, 10.23, 10.38], [6.42, 7.6, 10.37], [8.52, 8.09, 12.35], [9.55, 5.4, 12.24], [5.94, 8.79, 13.01], [6.92, 6.17, 12.98], [9.07, 6.64, 14.89], [8.99, 9.27, 14.7], [6.44, 9.25, 15.45], [6.47, 6.58, 15.47], [9.48, 6.23, 17.34], [8.68, 8.88, 17.26], [6.92, 5.31, 18.04], [6.04, 7.97, 18.02], [9.12, 10.22, 19.95], [9.02, 7.58, 19.94], [6.47, 10.06, 20.44], [6.5, 7.43, 20.46], [9.49, 7.05, 22.38], [8.65, 9.7, 22.38], [6.05, 8.81, 23.07], [6.92, 6.17, 23.08], [9.11, 5.78, 24.99], [9.03, 8.43, 24.99], [6.44, 5.63, 25.51], [6.51, 8.28, 25.5], [8.65, 10.55, 27.42], [9.49, 7.9, 27.42], [6.06, 9.66, 28.1], [6.89, 7.01, 28.1], [9.5, 12.32, 2.16], [8.64, 14.97, 2.16], [6.9, 13.2, 2.85], [6.05, 15.85, 2.85], [9.03, 10.94, 4.73], [9.1, 13.59, 4.76], [6.53, 11.08, 5.29], [6.42, 13.73, 5.28], [9.55, 11.51, 7.14], [8.62, 14.14, 7.2], [6.07, 15.02, 7.9], [6.9, 12.37, 7.9], [9.06, 15.41, 9.83], [9.12, 12.82, 9.82], [6.58, 15.56, 10.35], [6.44, 12.91, 10.32], [8.54, 13.36, 12.22], [9.5, 10.78, 12.15], [5.99, 14.1, 12.99], [6.93, 11.46, 12.99], [8.96, 12.05, 15.02], [9.05, 14.62, 14.86], [6.48, 14.54, 15.44], [6.43, 11.88, 15.42], [9.49, 11.48, 17.37], [8.68, 14.17, 17.36], [6.94, 10.62, 18.0], [6.06, 13.25, 18.03], [9.12, 15.52, 19.96], [9.02, 12.87, 19.97], [6.46, 15.36, 20.48], [6.5, 12.72, 20.48], [9.49, 12.34, 22.39], [8.65, 15.0, 22.38], [6.05, 14.11, 23.08], [6.91, 11.46, 23.07], [9.11, 11.07, 24.99], [9.03, 13.72, 24.99], [6.44, 10.93, 25.51], [6.52, 13.58, 25.51], [8.65, 15.84, 27.42], [9.49, 13.2, 27.42], [6.06, 14.95, 28.1], [6.89, 12.31, 28.1], [2.38, 4.36, 3.93], [0.21, 1.71, 3.94], [2.8, 1.79, 6.21], [4.95, 4.43, 6.22], [2.33, 3.51, 9.03], [0.21, 0.92, 9.02], [2.76, 0.94, 11.21], [4.96, 3.57, 11.21], [2.36, 2.64, 14.01], [2.72, 5.28, 16.19], [4.96, 2.62, 16.24], [0.22, 0.93, 19.02], [2.38, 3.57, 19.02], [4.97, 3.5, 21.29], [2.81, 0.86, 21.29], [0.22, 1.77, 24.08], [2.38, 4.41, 24.09], [4.97, 4.35, 26.36], [2.81, 1.7, 26.36], [2.38, 9.66, 3.94], [0.21, 7.01, 3.94], [2.8, 7.08, 6.22], [4.97, 9.72, 6.22], [2.34, 8.79, 9.0], [0.2, 6.09, 9.04], [2.77, 6.21, 11.27], [4.94, 8.88, 11.21], [0.24, 10.6, 13.99], [2.3, 7.81, 13.96], [2.79, 10.55, 16.22], [4.91, 7.91, 16.24], [0.23, 6.22, 19.03], [2.36, 8.86, 19.04], [4.98, 8.79, 21.28], [2.81, 6.15, 21.3], [0.22, 7.06, 24.09], [2.38, 9.71, 24.09], [4.97, 9.65, 26.36], [2.81, 7.0, 26.36], [7.56, 9.65, 3.94], [5.39, 7.01, 3.94], [7.98, 7.08, 6.22], [10.14, 9.73, 6.2], [7.62, 8.83, 9.03], [5.4, 6.17, 9.01], [8.05, 6.32, 11.22], [5.37, 10.57, 13.98], [7.44, 7.87, 14.06], [8.03, 10.6, 16.16], [10.2, 7.97, 16.18], [5.39, 6.21, 19.01], [7.57, 8.87, 18.97], [10.15, 8.8, 21.29], [7.98, 6.15, 21.28], [5.4, 7.06, 24.09], [7.56, 9.71, 24.09], [10.15, 9.65, 26.36], [7.99, 7.0, 26.36], [7.56, 14.95, 3.94], [5.4, 12.3, 3.94], [8.0, 12.37, 6.21], [10.15, 15.03, 6.21], [7.58, 14.14, 9.0], [5.41, 11.46, 8.99], [8.02, 11.51, 11.18], [10.13, 14.16, 11.23], [5.39, 15.84, 13.99], [7.57, 13.2, 13.99], [8.02, 15.86, 16.24], [10.17, 13.19, 16.22], [5.42, 11.5, 19.01], [7.57, 14.16, 19.02], [10.15, 14.09, 21.3], [7.99, 11.44, 21.29], [5.4, 12.36, 24.09], [7.56, 15.01, 24.09], [10.15, 14.94, 26.36], [7.99, 12.3, 26.36], [-0.66, 4.01, 12.95]], "top_of_the_easiest_route_A": [[1.28, 3.95, 0.27], [1.31, 1.3, 0.27], [3.9, 1.3, 30.03], [3.87, 3.95, 30.03], [1.28, 9.24, 0.27], [1.31, 6.6, 0.27], [3.9, 6.6, 30.03], [3.87, 9.24, 30.03], [6.46, 9.24, 0.27], [6.49, 6.6, 0.27], [9.08, 6.6, 30.03], [9.05, 9.24, 30.03], [6.46, 14.54, 0.27], [6.49, 11.89, 0.27], [9.08, 11.89, 30.03], [9.05, 14.54, 30.03], [4.97, 0.0, 1.13], [2.8, 2.65, 1.13], [2.38, 0.0, 29.16], [0.21, 2.65, 29.16], [4.97, 5.3, 1.13], [2.8, 7.95, 1.13], [2.38, 5.3, 29.16], [0.21, 7.95, 29.16], [10.15, 5.3, 1.13], [7.99, 7.95, 1.13], [7.56, 5.3, 29.16], [5.4, 7.95, 29.16], [10.15, 10.6, 1.13], [7.99, 13.24, 1.13], [7.56, 10.6, 29.16], [5.4, 13.24, 29.16], [4.31, 1.72, 2.17], [3.46, 4.37, 2.17], [1.71, 2.6, 2.85], [0.87, 5.25, 2.85], [3.85, 0.33, 4.75], [3.92, 2.98, 4.75], [1.34, 0.48, 5.28], [1.24, 3.12, 5.28], [4.33, 0.86, 7.18], [3.43, 3.52, 7.17], [0.89, 4.41, 7.89], [1.7, 1.75, 7.87], [3.88, 4.74, 9.83], [3.92, 2.11, 9.68], [1.32, 4.91, 10.28], [1.21, 2.29, 10.28], [3.37, 2.83, 12.01], [4.23, -0.03, 12.32], [1.09, 3.99, 12.72], [1.53, 0.98, 12.85], [4.07, 1.28, 14.95], [4.0, 4.12, 15.04], [1.0, 4.37, 15.48], [1.28, 1.35, 15.55], [4.26, 1.01, 17.41], [3.45, 3.59, 17.37], [1.77, 0.11, 18.07], [0.85, 2.76, 18.04], [3.96, 4.98, 19.97], [3.85, 2.33, 19.98], [1.28, 4.83, 20.52], [1.33, 2.18, 20.48], [4.31, 1.79, 22.4], [3.48, 4.44, 22.4], [0.86, 3.55, 23.09], [1.75, 0.91, 23.09], [3.94, 0.51, 25.0], [3.85, 3.15, 25.0], [1.27, 0.36, 25.52], [1.34, 3.0, 25.52], [3.47, 5.26, 27.43], [4.31, 2.62, 27.43], [0.88, 4.37, 28.11], [1.72, 1.72, 28.11], [4.31, 7.02, 2.17], [3.46, 9.66, 2.17], [1.71, 7.9, 2.85], [0.87, 10.55, 2.85], [3.85, 5.63, 4.76], [3.91, 8.28, 4.75], [1.34, 5.77, 5.28], [1.24, 8.42, 5.27], [4.31, 6.16, 7.2], [3.4, 8.83, 7.18], [0.87, 9.69, 7.89], [1.69, 7.06, 7.88], [3.84, 10.08, 9.87], [3.97, 7.55, 9.67], [1.32, 10.24, 10.33], [1.16, 7.59, 10.3], [3.36, 7.75, 12.27], [4.34, 5.24, 12.36], [0.9, 8.93, 12.95], [1.4, 6.29, 13.39], [3.97, 6.68, 14.83], [3.87, 9.3, 14.9], [1.28, 9.42, 15.4], [1.62, 7.0, 15.79], [4.29, 6.27, 17.35], [3.51, 8.96, 17.36], [1.77, 5.39, 18.1], [0.82, 8.08, 18.13], [3.97, 10.28, 19.98], [3.85, 7.63, 19.96], [1.29, 10.13, 20.5], [1.34, 7.48, 20.52], [4.32, 7.09, 22.39], [3.49, 9.73, 22.39], [0.86, 8.85, 23.1], [1.76, 6.21, 23.1], [3.94, 5.8, 25.0], [3.85, 8.45, 25.0], [1.27, 5.65, 25.52], [1.34, 8.3, 25.52], [3.46, 10.56, 27.43], [4.31, 7.91, 27.43], [0.88, 9.67, 28.11], [1.72, 7.02, 28.11], [9.49, 7.02, 2.17], [8.64, 9.66, 2.17], [6.9, 7.9, 2.85], [6.06, 10.54, 2.85], [9.03, 5.63, 4.77], [9.08, 8.27, 4.78], [6.52, 5.77, 5.29], [6.42, 8.41, 5.29], [9.49, 6.16, 7.2], [8.61, 8.81, 7.23], [6.04, 9.67, 7.9], [6.86, 7.04, 7.93], [9.04, 10.04, 9.83], [9.06, 7.39, 9.81], [6.52, 10.19, 10.35], [6.4, 7.55, 10.4], [8.69, 7.93, 12.29], [9.42, 5.27, 12.28], [6.02, 8.82, 12.96], [6.9, 6.22, 12.97], [9.09, 6.67, 14.88], [9.03, 9.3, 14.73], [6.47, 9.31, 15.43], [6.52, 6.66, 15.46], [9.47, 6.28, 17.36], [8.7, 8.91, 17.28], [6.92, 5.36, 18.03], [6.06, 8.01, 18.02], [9.14, 10.27, 19.95], [9.02, 7.63, 19.96], [6.48, 10.11, 20.46], [6.51, 7.46, 20.47], [9.49, 7.09, 22.39], [8.66, 9.74, 22.39], [6.05, 8.85, 23.08], [6.92, 6.2, 23.08], [9.12, 5.8, 25.0], [9.03, 8.45, 25.0], [6.45, 5.65, 25.52], [6.52, 8.3, 25.52], [8.65, 10.56, 27.43], [9.49, 7.91, 27.43], [6.06, 9.67, 28.11], [6.9, 7.02, 28.11], [9.49, 12.31, 2.17], [8.64, 14.96, 2.17], [6.9, 13.19, 2.85], [6.06, 15.84, 2.85], [9.03, 10.92, 4.77], [9.09, 13.56, 4.77], [6.52, 11.06, 5.28], [6.43, 13.71, 5.28], [9.5, 11.46, 7.2], [8.61, 14.1, 7.2], [6.04, 14.97, 7.9], [6.88, 12.32, 7.9], [9.04, 15.34, 9.81], [9.04, 12.68, 9.8], [6.54, 15.51, 10.34], [6.42, 12.83, 10.34], [8.67, 13.22, 12.26], [9.42, 10.58, 12.31], [6.12, 14.13, 12.98], [6.88, 11.51, 12.96], [9.26, 11.89, 14.87], [9.09, 14.57, 14.9], [6.55, 14.58, 15.43], [6.62, 11.97, 15.45], [9.49, 11.58, 17.37], [8.71, 14.22, 17.37], [6.95, 10.66, 18.01], [6.06, 13.31, 18.04], [9.14, 15.57, 19.96], [9.02, 12.92, 19.98], [6.47, 15.41, 20.48], [6.51, 12.76, 20.49], [9.5, 12.38, 22.39], [8.66, 15.03, 22.39], [6.05, 14.14, 23.09], [6.92, 11.49, 23.08], [9.12, 11.1, 25.0], [9.03, 13.74, 25.0], [6.45, 10.95, 25.52], [6.52, 13.6, 25.52], [8.65, 15.85, 27.43], [9.49, 13.2, 27.43], [6.06, 14.96, 28.11], [6.9, 12.31, 28.11], [2.37, 4.35, 3.94], [0.2, 1.7, 3.94], [2.81, 1.76, 6.19], [4.97, 4.41, 6.21], [2.42, 3.48, 8.98], [0.22, 0.84, 8.99], [2.76, 1.02, 11.37], [5.0, 3.54, 11.23], [2.42, 5.43, 11.94], [2.74, 5.3, 16.19], [4.93, 2.68, 16.21], [0.22, 0.98, 19.01], [2.38, 3.62, 19.04], [4.98, 3.54, 21.3], [2.82, 0.9, 21.29], [0.22, 1.79, 24.09], [2.38, 4.44, 24.09], [4.97, 4.37, 26.36], [2.81, 1.72, 26.36], [2.37, 9.64, 3.93], [0.21, 6.99, 3.94], [2.8, 7.06, 6.2], [4.94, 9.7, 6.21], [2.38, 8.76, 9.05], [0.23, 6.17, 8.99], [4.8, 8.75, 11.29], [0.26, 10.69, 14.01], [2.36, 8.0, 14.07], [2.81, 10.71, 16.21], [4.93, 7.95, 16.25], [0.24, 6.28, 19.05], [2.4, 8.94, 19.02], [4.99, 8.84, 21.29], [2.82, 6.19, 21.3], [0.22, 7.09, 24.09], [2.39, 9.74, 24.09], [4.97, 9.66, 26.36], [2.81, 7.02, 26.36], [7.56, 9.64, 3.94], [5.39, 6.99, 3.94], [7.97, 7.06, 6.24], [10.14, 9.7, 6.22], [7.51, 8.76, 9.03], [5.31, 6.15, 9.05], [7.98, 6.19, 11.24], [10.13, 8.87, 11.25], [5.4, 10.6, 14.03], [7.54, 7.94, 14.01], [8.09, 10.61, 16.2], [10.29, 8.02, 16.15], [5.4, 6.26, 19.01], [7.59, 8.91, 18.98], [10.16, 8.84, 21.3], [7.99, 6.19, 21.29], [5.41, 7.09, 24.09], [7.57, 9.74, 24.09], [10.15, 9.66, 26.36], [7.99, 7.02, 26.36], [7.56, 14.94, 3.94], [5.39, 12.29, 3.93], [7.98, 12.34, 6.21], [10.14, 15.0, 6.21], [7.54, 14.07, 8.99], [5.36, 11.4, 9.01], [7.99, 11.47, 11.24], [10.16, 14.16, 11.26], [5.43, 15.85, 14.09], [7.62, 13.22, 14.03], [8.05, 15.9, 16.26], [10.23, 13.24, 16.24], [5.43, 11.56, 19.01], [7.57, 14.2, 19.02], [10.17, 14.14, 21.29], [8.0, 11.48, 21.3], [5.41, 12.38, 24.1], [7.57, 15.03, 24.09], [10.16, 14.96, 26.36], [7.99, 12.31, 26.36], [0.06, 5.1, 13.93]]}, "run_times": ["search for forms and paths on the learned potential PET-MAD, 3 runs (239 to 287 atoms): 2 to 7,599 s each on 16 vCPUs (AMD EPYC 9755, Intel Xeon).", "r²SCAN relaxations of forms, paths and saddles in the DFT code, 98 runs (239 to 287 atoms): 9 to 141 s each on one H100.", "search for forms and paths on the learned potential PET-MAD, 22 runs (239 to 287 atoms): 2 to 17,161 s each on 8 vCPUs (AMD EPYC, AMD EPYC 9755, Intel Xeon).", "r²SCAN single point, with a search for lower electronic states, in the DFT code, 23 runs (239 to 287 atoms): 27 to 49 s each on one H100.", "HSE06 stresses of the perfect crystal, for its lattice, in the DFT code (12 atoms): 42 s on 16 vCPUs (AMD EPYC).", "HSE06 single point, with a search for lower electronic states, in the DFT code, 7 runs (239 to 288 atoms): 86 to 131 s each on one H100.", "r²SCAN electronic permittivity of the perfect crystal (12 atoms): 29 s on 16 vCPUs (AMD EPYC).", "DD-PBE0 stresses of the perfect crystal, for its lattice, in the DFT code (12 atoms): 34 s on 16 vCPUs (AMD EPYC).", "DD-PBE0 single point, with a search for lower electronic states, in the DFT code, 7 runs (239 to 288 atoms): 98 to 153 s each on one H100.", "PBEsol stresses of the perfect crystal, for its lattice, in the DFT code (12 atoms): 10 s on 16 vCPUs (AMD EPYC).", "PBEsol single point, with a search for lower electronic states, in the DFT code, 6 runs (239 to 287 atoms): 16 to 28 s each on one H100.", "r²SCAN single point, with a search for lower electronic states, in the DFT code (288 atoms): 37 s on one H200.", "PBEsol single point, with a search for lower electronic states, in the DFT code, 2 runs (240 to 288 atoms): 21 to 22 s each on one H200.", "r²SCAN band edges of the perfect crystal (12 atoms): 5 s on 16 vCPUs (AMD EPYC).", "HSE06 band edges of the perfect crystal (12 atoms): 14 s on 16 vCPUs (AMD EPYC).", "DD-PBE0 band edges of the perfect crystal (12 atoms): 16 s on 16 vCPUs (AMD EPYC).", "PBEsol band edges of the perfect crystal (12 atoms): 4 s on 16 vCPUs (AMD EPYC).", "r²SCAN relaxations of forms, paths and saddles in the DFT code, 42 runs (239 atoms): 134 to 3,706 s each on 16 vCPUs (AMD EPYC 9755, Intel Xeon 6975P-C, Intel Xeon Platinum 8488C).", "HSE06 single point, with a search for lower electronic states, in the DFT code (240 atoms): 86 s on one H200.", "DD-PBE0 single point, with a search for lower electronic states, in the DFT code (240 atoms): 99 s on one H200."]}